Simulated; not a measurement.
{"material": "P4₁2₁2 TeO₂(110) on I-42d AgGaS₂(101)", "family": "junctions of semiconductors and insulators", "design": {"substrate": "AgGaS2", "film": "TeO2", "fit": 1}, "method": "One abrupt interface between two stoichiometric slabs in vacuum, at 0 K, with the film strained to the substrate. Indices are on the axes of each space group's standard setting. Each crystal was relaxed beforehand in r²SCAN+rVV10 in VASP. The learned potential PET-MAD ranked its faces and endings, and with D3 chose the arrangement, and but for magnetic metals and some other magnets set the film's thinning and inner displacements and each slab's far face, which DFT holds as they are. r²SCAN+rVV10 in our DFT code (PAW, 480 eV, dipole correction) relaxed up to 6 Å on each side of the interface, and the same atoms of each slab alone, for up to three pairs of endings. The values are those of the pair with the highest work of separation less the cost of its two cuts, which is the potential's less what the bare slabs gain in DFT. Band edges are those of the unstrained bulk crystals in HSE06, plus any spin–orbit shift from r²SCAN in VASP, lined up by the atoms' potentials in each slab's middle, and followed to the interface along any field there.", "check_against_measurements": {"summary": "The valence offsets were compared with published measurements on 103 pairs, whatever face was measured, and the conduction offsets on 40, many of them derived from measured gaps. They were 0.91 and 0.93 eV off (root mean square). Half of the valence offsets were within 0.38 eV, but 19 missed by over 1 eV, and the worst by 3.9 eV. Sorted afterwards, those with a face that is said to be made neutral by a partly filled plane, or with a warning of a field, did no better than predicting no change, and those with a gap of over 6 eV were about 1.2 eV off. The work and the dipole are unchecked. About a fifth of the library was added after this comparison: most of its magnets, ordered alloys and semimetals, every crystal of over 24 atoms, and those with Pr, Nd or a noble gas.", "properties": {"valence offset": {"bar": "missed, with a mean error in a change of 0.92 eV, against a bar of 0.35 and 1.76 for predicting no change", "least_change_taken_as_resolved": "0.95 eV"}, "conduction offset": {"bar": "missed, with a mean error in a change of 0.70 eV, against a bar of 0.35 and 1.42 for predicting no change", "least_change_taken_as_resolved": "0.95 eV"}}}, "known_limit": "Our DFT code often warns that a k-mesh, which is shifted off Γ, lacks the crystal's symmetry. For 107 bulk crystals with that warning, the HSE06 gaps were within 0.1 eV of VASP's. Its effect on the slabs is untested.", "warnings": ["Nothing tests how far the two crystals would react in time, or whether this interface could be grown. Other faces, endings or oxygen contents can give very different values."], "caution": "Some of these results are doubtful; see the notes after them.", "substrate": {"formula": "AgGaS2", "space_group": "I-42d", "lattice_lengths_A": [5.735, 5.735, 10.313], "face": "(101)", "cells_in_the_ending": 1, "outer_planes_before_relaxing": "S, Ga at 0.4 Å, S at 1.1 Å, Ga at 1.7 Å", "on_the_relaxed_bare_face": "each element's outermost atom lies at a depth of 0.0 Å for S, 1.0 Å for Ga and 2.8 Å for Ag", "hse06_gap_eV": 2.27, "r2scan_rvv10_gap_without_spin_orbit_coupling_eV": 1.56, "spin_orbit_coupling_included": true, "bare_ionisation_energy_eV": 6.58, "bare_electron_affinity_eV": 4.31}, "film": {"formula": "TeO2", "space_group": "P4_12_12", "lattice_lengths_A": [4.776, 4.776, 7.6], "face": "(110)", "cells_in_the_ending": 1, "outer_planes_before_relaxing": "O, Te₂ at 0.5 Å, O at 0.8 Å, O₂ at 1.7 Å (the cut goes through a plane of TeO₂, and leaves it partly filled, with O)", "on_the_relaxed_bare_face": "each element's outermost atom lies at a depth of 0.0 Å for O and 0.9 Å for Te", "note": "The lattice lengths are the unstrained crystal's, and the bare levels the strained film's.", "hse06_gap_eV": 4.13, "r2scan_rvv10_gap_without_spin_orbit_coupling_eV": 3.46, "spin_orbit_coupling_included": true, "bare_ionisation_energy_eV": 6.71, "bare_electron_affinity_eV": 2.58}, "fit": "2 cells of TeO₂(110) on 3 of AgGaS₂(101), with [1-10] along [11-1], in 101.5 Å² and 264 atoms; the film is strained by +3.4% and −4.4% in the plane and −0.7% along its normal", "values": {"valence_offset_eV": -1.09, "conduction_offset_eV": 0.77, "work_of_separation_J_per_m2": 0.58, "shortest_distance_across_A": 1.89, "interface_dipole_eV": -0.96, "alignment": "straddling (type I), with the lower conduction edge in AgGaS₂ and the higher valence edge in AgGaS₂"}, "standard_errors": {}, "definitions": {"valence_offset_eV": "The film's valence edge less the substrate's.", "conduction_offset_eV": "The film's conduction edge less the substrate's.", "work_of_separation_J_per_m2": "The energy to part the interface into two relaxed slabs, with the film still strained.", "shortest_distance_across_A": "The shortest distance between an atom of the substrate and one of the film.", "interface_dipole_eV": "How far joining raises the film's levels against the substrate's, from where a common vacuum level puts them."}, "search": ["the learned potential PET-MAD, with D3's dispersion, relaxed 64 placings of 4 pairs of endings, and has a work of separation of 0.55 J/m² for this one", "AgGaS₂ ends, before relaxing and in one cell of its face, in S, Ga at 0.4 Å, S at 1.1 Å, Ga at 1.7 Å", "TeO₂ ends, before relaxing and in one cell of its face, in O, Te₂ at 0.5 Å, O at 0.8 Å, O₂ at 1.7 Å (the cut goes through a plane of TeO₂, and leaves it partly filled, with O)", "TeO₂ is chiral, and the search may have laid it in either hand"], "other_endings": ["in the same DFT with TeO₂ ending in Te₂, O₂ at 0.4 Å, O₂ at 1.3 Å, O₂ at 2.0 Å (the cut goes through a plane of Te₄, and leaves it partly filled, with Te₂), which ranks 0.11 J/m² behind: valence offset −0.70 eV, conduction offset +1.15 eV, dipole −1.07 eV and work of separation 0.40 J/m², with a bare ionisation energy of 6.22 eV for TeO₂ and O–Ga nearest across (its joined cell's furthest atom, of O, moved 2.07 Å; less sure, for a rearranged joined cell and the start of a reaction or of mixing)", "in the same DFT with AgGaS₂ ending in Ag, S at 0.6 Å, Ag at 1.3 Å, S at 2.1 Å, which ranks 0.11 J/m² behind: valence offset −0.94 eV, conduction offset +0.92 eV, dipole −0.44 eV and work of separation 0.46 J/m², with a bare ionisation energy of 6.22 eV for AgGaS₂ and O–Ag nearest across (its joined cell's furthest atom, of O, moved 2.46 Å; less sure, for a rearranged joined cell and the start of a reaction or of mixing)"], "bonding": "shortest distance across 1.89 Å (O–Ga, the film's atom first); contacts within 1.17 times their covalent radii and 0.7 Å of both atoms' shortest: O–Ga 2.0 per nm² at 1.89–1.90 Å", "structure": {"cell_A": [[-2.867, 5.9, 0.0], [-14.337, -5.9, 0.0], [0.0, 0.0, 60.48]], "symbols": "Ag S Ag S Ga S Ga S Ag S Ag S Ga S Ga S Ag S Ag S Ga S Ga S Ag S Ag S Ga S Ga S Ag S Ag S Ga S Ga S Ag S Ag S Ga S Ga S Ag S Ag S Ga S Ga S Ag S Ag S Ga S Ga S Ag S Ag S Ga S Ga S Ag S Ag S Ga S Ga S Ag S Ag S Ga S Ga S Ag S Ag S Ga S Ga S Ag S Ag S Ga S Ga S Ag S Ag S Ga S Ga S Ag S Ag S Ga S Ga S O Te Te O O O O O O O Te Te Te Te O O O O O O O O Te Te Te Te O O O O O O O O Te Te Te Te O O O O O O O O Te Te Te Te O O O O O O O O Te Te Te Te O O O O O O O Te Te O O Te Te O O O O O O O Te Te Te Te O O O O O O O O Te Te Te Te O O O O O O O O Te Te Te Te O O O O O O O O Te Te Te Te O O O O O O O O Te Te Te Te O O O O O O O Te Te O", "substrate_atoms": 120, "positions_from_the_learned_potential_A": [[-5.92, -1.62, 7.45], [-2.0, -0.21, 6.99], [-6.02, 1.11, 8.24], [-7.05, 3.37, 8.77], [-2.79, -0.69, 9.03], [-9.79, 1.09, 9.76], [-8.61, 2.94, 10.41], [-4.31, 4.65, 10.83], [-5.72, 0.66, 11.63], [-7.39, 2.48, 12.27], [-5.73, 4.3, 12.9], [-10.04, 0.33, 13.72], [-8.6, 2.05, 14.15], [-4.08, 3.87, 14.78], [-5.73, -0.21, 15.41], [-7.17, 1.51, 15.84], [-5.73, 3.44, 16.66], [-4.52, -0.64, 17.29], [-8.6, 1.19, 17.91], [-4.3, 3.12, 18.73], [-5.73, -1.07, 19.17], [-6.95, 0.76, 19.79], [-5.73, 2.58, 20.42], [-4.3, -1.6, 20.86], [-8.6, 0.33, 21.67], [-10.25, 2.15, 22.3], [-5.73, -1.93, 22.92], [-7.17, 0.0, 23.74], [-5.73, 1.72, 24.18], [-6.95, 3.54, 24.8], [-2.87, -0.53, 25.43], [-10.09, 1.13, 25.9], [-8.73, 3.13, 26.6], [-4.5, 4.94, 27.27], [-5.66, 0.74, 28.02], [-7.17, 2.7, 28.57], [-5.77, 4.39, 29.08], [-9.71, 0.47, 30.19], [-8.5, 2.43, 30.4], [-4.17, 3.8, 30.6], [-3.05, 4.28, 7.45], [-13.47, -0.21, 6.99], [-14.62, -4.79, 8.24], [-15.65, -2.53, 8.77], [-14.26, -0.69, 9.03], [-4.06, 1.09, 9.76], [-2.87, 2.94, 10.41], [-12.91, -1.25, 10.83], [-14.32, -5.24, 11.63], [-1.65, 2.48, 12.27], [-14.34, -1.6, 12.9], [-4.3, 0.33, 13.72], [-2.87, 2.05, 14.15], [-12.69, -2.03, 14.78], [-2.87, 5.69, 15.41], [-1.43, 1.51, 15.84], [-14.34, -2.46, 16.66], [-15.99, -0.64, 17.29], [-2.87, 1.19, 17.91], [-12.9, -2.78, 18.73], [-2.87, 4.83, 19.17], [-1.22, 0.76, 19.79], [-14.34, -3.32, 20.42], [-15.77, -1.6, 20.86], [-2.87, 0.33, 21.67], [-4.52, 2.15, 22.3], [-2.87, 3.97, 22.92], [-1.43, 0.0, 23.74], [-14.34, -4.18, 24.18], [-15.55, -2.36, 24.8], [-14.34, -0.53, 25.43], [-4.31, 1.17, 25.89], [-2.86, 3.07, 26.74], [-13.1, -0.86, 27.33], [-14.07, -5.3, 27.86], [-15.53, -3.3, 28.59], [-14.29, -1.4, 29.22], [-4.07, 0.23, 29.97], [-3.15, 2.19, 29.49], [-12.94, -2.02, 30.88], [-11.65, -1.62, 7.45], [-7.73, -0.21, 6.99], [-11.75, 1.11, 8.24], [-9.92, -2.53, 8.77], [-8.52, -0.69, 9.03], [-12.66, -4.81, 9.76], [-11.47, -2.96, 10.41], [-7.18, -1.25, 10.83], [-11.45, 0.66, 11.63], [-10.25, -3.42, 12.27], [-8.6, -1.6, 12.9], [-15.77, 0.33, 13.72], [-11.47, -3.85, 14.15], [-6.95, -2.03, 14.78], [-11.47, -0.21, 15.41], [-12.9, 1.51, 15.84], [-8.6, -2.46, 16.66], [-10.25, -0.64, 17.29], [-11.47, -4.71, 17.91], [-7.17, -2.78, 18.73], [-11.47, -1.07, 19.17], [-12.69, 0.76, 19.79], [-8.6, -3.32, 20.42], [-10.04, -1.6, 20.86], [-14.34, 0.33, 21.67], [-13.12, -3.75, 22.3], [-11.47, -1.93, 22.92], [-12.9, 0.0, 23.74], [-11.47, 1.72, 24.18], [-9.82, -2.36, 24.8], [-8.6, -0.53, 25.43], [-12.84, -4.65, 25.82], [-11.46, -2.68, 26.74], [-7.44, -0.95, 27.34], [-11.26, 0.85, 28.2], [-10.0, -3.12, 28.76], [-8.59, -1.35, 29.3], [-15.66, 0.24, 29.95], [-11.63, -3.74, 30.24], [-7.03, -1.78, 30.86], [-2.34, 2.92, 53.49], [-2.33, 4.57, 52.78], [-13.51, -2.74, 52.69], [-14.7, -1.21, 52.44], [-14.29, -4.03, 51.6], [-4.96, 0.79, 51.6], [-5.52, 3.84, 50.74], [-2.54, 4.31, 50.88], [-1.5, 0.28, 50.07], [-3.44, 2.19, 49.78], [-4.1, 4.15, 49.64], [-14.99, -4.04, 49.52], [-4.35, 0.56, 49.54], [-14.64, -0.26, 49.35], [-6.1, 1.13, 49.04], [-13.22, -4.59, 49.1], [-15.73, -1.26, 48.14], [-6.44, 3.69, 48.12], [-3.97, 0.85, 47.46], [-1.03, 1.36, 47.52], [-2.93, 3.14, 46.58], [-4.91, 5.02, 46.56], [-2.49, 1.14, 46.32], [-16.4, -1.14, 46.14], [-5.79, 3.41, 46.13], [-13.25, -3.29, 45.98], [-4.69, -1.9, 45.7], [-14.63, -1.73, 45.71], [-14.34, -4.27, 44.8], [-4.99, 0.64, 44.8], [-5.42, 3.88, 44.11], [-2.41, 4.27, 44.11], [-1.5, 0.19, 43.22], [-3.48, 2.07, 43.2], [-3.92, 4.09, 42.96], [-14.97, -4.1, 42.79], [-4.36, 0.46, 42.78], [-14.68, -0.34, 42.63], [-6.12, 1.05, 42.35], [-13.2, -4.68, 42.36], [-15.77, -1.32, 41.45], [-6.42, 3.59, 41.44], [-3.99, 0.93, 40.76], [-0.98, 1.32, 40.76], [-2.93, 3.14, 39.87], [-4.91, 5.02, 39.85], [-2.49, 1.14, 39.61], [-16.4, -1.14, 39.43], [-5.79, 3.41, 39.43], [-13.25, -3.29, 39.27], [-4.69, -1.9, 38.99], [-14.63, -1.73, 39.0], [-14.4, -4.3, 38.14], [-5.13, 0.61, 37.92], [-5.35, 3.8, 37.39], [-2.38, 4.29, 37.41], [-1.44, 0.11, 36.49], [-3.37, 2.02, 36.56], [-3.84, 4.0, 36.24], [-14.85, -4.2, 36.08], [-4.33, 0.46, 36.01], [-14.69, -0.49, 35.79], [-5.9, 1.18, 35.28], [-13.05, -4.69, 35.82], [-15.77, -1.5, 34.74], [-6.92, 3.48, 34.43], [-3.59, 1.08, 33.94], [-0.7, 1.08, 34.03], [-5.02, 4.64, 33.23], [-2.11, 0.64, 32.9], [-5.84, 2.84, 32.98], [-7.28, 2.76, 31.81], [-9.51, -0.03, 53.49], [-9.5, 1.62, 52.78], [-6.34, 0.21, 52.69], [-7.53, 1.74, 52.44], [-7.12, -1.08, 51.6], [-12.13, -2.16, 51.6], [-12.69, 0.89, 50.74], [-9.7, 1.36, 50.88], [-8.67, -2.67, 50.07], [-10.61, -0.76, 49.78], [-11.27, 1.2, 49.64], [-7.82, -1.09, 49.52], [-11.52, -2.39, 49.54], [-7.47, 2.69, 49.35], [-13.27, -1.82, 49.04], [-6.05, -1.64, 49.1], [-8.56, 1.69, 48.14], [-13.61, 0.74, 48.12], [-11.14, -2.1, 47.46], [-8.19, -1.59, 47.52], [-10.1, 0.19, 46.58], [-12.08, 2.07, 46.56], [-9.65, -1.81, 46.32], [-9.23, 1.81, 46.14], [-12.96, 0.46, 46.13], [-6.08, -0.34, 45.98], [-11.86, -4.85, 45.7], [-7.46, 1.22, 45.71], [-7.17, -1.32, 44.8], [-12.16, -2.31, 44.8], [-12.59, 0.93, 44.11], [-9.58, 1.32, 44.11], [-8.67, -2.76, 43.22], [-10.65, -0.88, 43.2], [-11.09, 1.14, 42.96], [-7.8, -1.14, 42.79], [-11.53, -2.49, 42.78], [-7.51, 2.61, 42.63], [-13.29, -1.9, 42.35], [-6.03, -1.73, 42.36], [-8.6, 1.63, 41.45], [-13.59, 0.64, 41.44], [-11.16, -2.02, 40.76], [-8.15, -1.63, 40.76], [-10.1, 0.19, 39.87], [-12.08, 2.07, 39.85], [-9.65, -1.81, 39.61], [-9.23, 1.81, 39.43], [-12.96, 0.46, 39.43], [-6.08, -0.34, 39.27], [-11.86, -4.85, 38.99], [-7.46, 1.22, 39.0], [-7.24, -1.39, 38.2], [-12.27, -2.31, 37.99], [-12.5, 0.91, 37.43], [-9.58, 1.44, 37.43], [-8.6, -2.8, 36.33], [-10.48, -0.89, 36.71], [-11.0, 1.04, 36.23], [-7.72, -1.16, 36.12], [-11.41, -2.45, 36.05], [-7.71, 2.46, 35.9], [-12.98, -1.71, 35.34], [-5.91, -1.71, 35.92], [-8.88, 1.46, 34.89], [-13.84, 0.73, 34.39], [-10.66, -1.82, 34.14], [-7.83, -1.35, 34.05], [-11.53, 2.0, 33.44], [-9.19, -2.04, 32.97], [-12.69, 0.54, 32.89], [-10.7, -4.08, 31.85]], "relaxed_positions_A": [[-5.92, -1.62, 7.45], [-2.0, -0.21, 6.99], [-6.02, 1.11, 8.24], [-7.05, 3.37, 8.77], [-2.79, -0.69, 9.03], [-9.79, 1.09, 9.76], [-8.61, 2.94, 10.41], [-4.31, 4.65, 10.83], [-5.72, 0.66, 11.63], [-7.39, 2.48, 12.27], [-5.73, 4.3, 12.9], [-10.04, 0.33, 13.72], [-8.6, 2.05, 14.15], [-4.08, 3.87, 14.78], [-5.73, -0.21, 15.41], [-7.17, 1.51, 15.84], [-5.73, 3.44, 16.66], [-4.52, -0.64, 17.29], [-8.6, 1.19, 17.91], [-4.3, 3.12, 18.73], [-5.73, -1.07, 19.17], [-6.95, 0.76, 19.79], [-5.73, 2.58, 20.42], [-4.3, -1.6, 20.86], [-8.6, 0.33, 21.67], [-10.25, 2.15, 22.3], [-5.73, -1.93, 22.92], [-7.17, 0.0, 23.74], [-5.73, 1.72, 24.18], [-6.95, 3.54, 24.8], [-2.87, -0.53, 25.43], [-10.09, 1.13, 25.91], [-8.72, 3.13, 26.62], [-4.5, 4.9, 27.26], [-5.66, 0.7, 28.03], [-7.16, 2.68, 28.59], [-5.75, 4.37, 29.08], [-9.71, 0.47, 30.22], [-8.5, 2.43, 30.41], [-4.14, 3.78, 30.59], [-3.05, 4.28, 7.45], [-13.47, -0.21, 6.99], [-14.62, -4.79, 8.24], [-15.65, -2.53, 8.77], [-14.26, -0.69, 9.03], [-4.06, 1.09, 9.76], [-2.87, 2.94, 10.41], [-12.91, -1.25, 10.83], [-14.32, -5.24, 11.63], [-1.65, 2.48, 12.27], [-14.34, -1.6, 12.9], [-4.3, 0.33, 13.72], [-2.87, 2.05, 14.15], [-12.69, -2.03, 14.78], [-2.87, 5.69, 15.41], [-1.43, 1.51, 15.84], [-14.34, -2.46, 16.66], [-15.99, -0.64, 17.29], [-2.87, 1.19, 17.91], [-12.9, -2.78, 18.73], [-2.87, 4.83, 19.17], [-1.22, 0.76, 19.79], [-14.34, -3.32, 20.42], [-15.77, -1.6, 20.86], [-2.87, 0.33, 21.67], [-4.52, 2.15, 22.3], [-2.87, 3.97, 22.92], [-1.43, 0.0, 23.74], [-14.34, -4.18, 24.18], [-15.55, -2.36, 24.8], [-14.34, -0.53, 25.43], [-4.31, 1.16, 25.89], [-2.82, 3.05, 26.74], [-13.1, -0.85, 27.33], [-14.07, -5.36, 27.87], [-15.51, -3.32, 28.57], [-14.28, -1.4, 29.21], [-4.06, 0.22, 29.96], [-3.12, 2.18, 29.48], [-12.99, -2.08, 30.91], [-11.65, -1.62, 7.45], [-7.73, -0.21, 6.99], [-11.75, 1.11, 8.24], [-9.92, -2.53, 8.77], [-8.52, -0.69, 9.03], [-12.66, -4.81, 9.76], [-11.47, -2.96, 10.41], [-7.18, -1.25, 10.83], [-11.45, 0.66, 11.63], [-10.25, -3.42, 12.27], [-8.6, -1.6, 12.9], [-15.77, 0.33, 13.72], [-11.47, -3.85, 14.15], [-6.95, -2.03, 14.78], [-11.47, -0.21, 15.41], [-12.9, 1.51, 15.84], [-8.6, -2.46, 16.66], [-10.25, -0.64, 17.29], [-11.47, -4.71, 17.91], [-7.17, -2.78, 18.73], [-11.47, -1.07, 19.17], [-12.69, 0.76, 19.79], [-8.6, -3.32, 20.42], [-10.04, -1.6, 20.86], [-14.34, 0.33, 21.67], [-13.12, -3.75, 22.3], [-11.47, -1.93, 22.92], [-12.9, 0.0, 23.74], [-11.47, 1.72, 24.18], [-9.82, -2.36, 24.8], [-8.6, -0.53, 25.43], [-12.84, -4.66, 25.82], [-11.46, -2.68, 26.74], [-7.45, -0.96, 27.35], [-11.25, 0.87, 28.23], [-10.01, -3.11, 28.78], [-8.6, -1.35, 29.31], [-15.66, 0.21, 29.96], [-11.64, -3.76, 30.25], [-7.03, -1.77, 30.86], [-2.32, 2.9, 53.47], [-2.31, 4.56, 52.77], [-13.49, -2.76, 52.68], [-14.68, -1.23, 52.43], [-14.27, -4.05, 51.59], [-4.94, 0.78, 51.59], [-5.5, 3.82, 50.73], [-2.52, 4.29, 50.87], [-1.48, 0.26, 50.06], [-3.42, 2.17, 49.77], [-4.08, 4.14, 49.62], [-14.97, -4.06, 49.51], [-4.33, 0.55, 49.52], [-14.62, -0.28, 49.34], [-6.08, 1.12, 49.03], [-13.2, -4.61, 49.09], [-15.71, -1.27, 48.13], [-6.42, 3.67, 48.11], [-3.95, 0.83, 47.45], [-1.01, 1.34, 47.51], [-2.91, 3.13, 46.56], [-4.89, 5.01, 46.54], [-2.46, 1.12, 46.3], [-16.38, -1.16, 46.13], [-5.77, 3.4, 46.12], [-13.23, -3.31, 45.97], [-4.67, -1.92, 45.69], [-14.61, -1.74, 45.7], [-14.32, -4.29, 44.79], [-4.97, 0.62, 44.78], [-5.4, 3.87, 44.1], [-2.39, 4.25, 44.1], [-1.48, 0.18, 43.21], [-3.46, 2.06, 43.19], [-3.9, 4.07, 42.95], [-14.95, -4.11, 42.77], [-4.34, 0.45, 42.77], [-14.66, -0.36, 42.62], [-6.1, 1.03, 42.33], [-13.18, -4.69, 42.34], [-15.75, -1.34, 41.43], [-6.4, 3.57, 41.43], [-3.97, 0.92, 40.74], [-0.96, 1.3, 40.74], [-2.91, 3.13, 39.86], [-4.89, 5.01, 39.84], [-2.46, 1.12, 39.6], [-16.38, -1.16, 39.42], [-5.77, 3.4, 39.41], [-13.23, -3.31, 39.26], [-4.67, -1.92, 38.98], [-14.61, -1.74, 38.99], [-14.37, -4.31, 38.12], [-5.09, 0.59, 37.92], [-5.35, 3.8, 37.38], [-2.38, 4.3, 37.4], [-1.44, 0.11, 36.48], [-3.39, 2.03, 36.57], [-3.85, 4.0, 36.24], [-14.84, -4.22, 36.07], [-4.33, 0.47, 36.02], [-14.69, -0.5, 35.76], [-5.92, 1.14, 35.31], [-13.05, -4.71, 35.79], [-15.76, -1.49, 34.71], [-6.85, 3.5, 34.46], [-3.59, 1.16, 33.96], [-0.72, 1.07, 34.04], [-5.1, 4.73, 33.12], [-2.14, 0.73, 32.9], [-5.83, 2.91, 32.95], [-7.3, 2.84, 31.83], [-9.49, -0.05, 53.47], [-9.48, 1.61, 52.77], [-6.32, 0.19, 52.68], [-7.51, 1.72, 52.43], [-7.1, -1.1, 51.59], [-12.11, -2.17, 51.59], [-12.67, 0.87, 50.73], [-9.68, 1.34, 50.87], [-8.65, -2.69, 50.06], [-10.59, -0.78, 49.77], [-11.25, 1.19, 49.62], [-7.8, -1.11, 49.51], [-11.5, -2.4, 49.52], [-7.45, 2.67, 49.34], [-13.25, -1.83, 49.03], [-6.03, -1.66, 49.09], [-8.54, 1.68, 48.13], [-13.58, 0.72, 48.11], [-11.12, -2.12, 47.45], [-8.17, -1.61, 47.51], [-10.08, 0.18, 46.56], [-12.06, 2.06, 46.54], [-9.63, -1.83, 46.3], [-9.21, 1.79, 46.13], [-12.94, 0.45, 46.12], [-6.06, -0.36, 45.97], [-11.84, -4.87, 45.69], [-7.44, 1.21, 45.7], [-7.15, -1.34, 44.79], [-12.13, -2.33, 44.78], [-12.57, 0.92, 44.1], [-9.56, 1.3, 44.1], [-8.65, -2.77, 43.21], [-10.63, -0.89, 43.19], [-11.07, 1.12, 42.95], [-7.78, -1.16, 42.77], [-11.51, -2.5, 42.77], [-7.49, 2.59, 42.62], [-13.27, -1.92, 42.33], [-6.01, -1.74, 42.34], [-8.58, 1.61, 41.43], [-13.57, 0.62, 41.43], [-11.14, -2.03, 40.74], [-8.13, -1.65, 40.74], [-10.08, 0.18, 39.86], [-12.06, 2.06, 39.84], [-9.63, -1.83, 39.6], [-9.21, 1.79, 39.42], [-12.94, 0.45, 39.41], [-6.06, -0.36, 39.26], [-11.84, -4.87, 38.98], [-7.44, 1.21, 38.99], [-7.22, -1.4, 38.19], [-12.24, -2.33, 37.98], [-12.49, 0.89, 37.41], [-9.57, 1.42, 37.43], [-8.59, -2.81, 36.33], [-10.49, -0.9, 36.67], [-11.0, 1.04, 36.24], [-7.71, -1.17, 36.12], [-11.4, -2.46, 36.04], [-7.69, 2.46, 35.89], [-13.0, -1.76, 35.34], [-5.91, -1.72, 35.89], [-8.84, 1.47, 34.86], [-13.82, 0.69, 34.37], [-10.68, -1.84, 34.13], [-7.87, -1.35, 34.06], [-11.55, 2.02, 33.45], [-9.2, -2.03, 32.97], [-12.65, 0.54, 32.89], [-10.7, -4.14, 31.84]], "largest_force_eV_per_A": 0.029}, "notes_on_the_results": {"warnings": ["TeO₂'s bare levels, and so the dipole, are those of its partly filled plane, and may be far from a real surface's. So may the line-up, where the crystals hardly bond.", "The joined cell has rearranged, moving an atom of O in TeO₂ by 1.4 Å, and another search could end elsewhere."]}, "run_times": ["structure search with the learned potential PET-MAD and D3 (264 atoms): 1,402 s on 16 vCPUs (AMD EPYC).", "r²SCAN+rVV10 potentials and edges of a bulk crystal in our DFT code, 2 runs (8 to 12 atoms): 5 to 6 s each on 16 vCPUs (AMD EPYC).", "HSE06 band edges of a bulk crystal in our DFT code, 2 runs (8 to 12 atoms): 10 to 11 s each on 16 vCPUs (AMD EPYC).", "r²SCAN+rVV10 relaxation of a slab in our DFT code, 3 runs (264 atoms): 702 to 1,229 s each on 60 vCPUs (AMD EPYC, Intel Xeon).", "r²SCAN+rVV10 single point of a slab in our DFT code, 3 runs (264 atoms): 261 to 391 s each on 60 vCPUs (AMD EPYC, Intel Xeon).", "r²SCAN+rVV10 relaxation of a slab in our DFT code, 4 runs (120 to 144 atoms): 148 to 418 s each on 16 vCPUs (AMD EPYC).", "r²SCAN+rVV10 single point of a slab in our DFT code, 4 runs (120 to 144 atoms): 92 to 156 s each on 16 vCPUs (AMD EPYC)."]}